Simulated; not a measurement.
{"formula": "RbEu4F10", "space_group": "I4/mmm", "property": "orbital make-up of the electronic states", "method": {"name": "r²SCAN, with Löwdin's projections of the states", "program": "our DFT code", "known_error": "In our tests on 61 crystals, our DFT code and VASP agreed within 0.05 eV on a centre and 1 point on a share nine times in ten, but another choice of orbitals often changes a share by 10 to 60% of itself, and typically moves a centre by 0.1 eV, or by 0.3 for an early metal's d and 0.7 for a metal's p."}, "notes": ["Our DFT code projects the states on free atoms' orbitals, made orthogonal by Löwdin's method, and our own script averages over energy, so counts and shares are approximate.", "A shell's centre is the mean energy of the middle 80% of its filled states, over all its element's atoms, and its marks are the means around their 10% and 90% points. Its count includes its share of the bonds, so a formally empty shell has one too.", "What a shell has below the lowest energy that is counted, as in the 2s bands of N, O and F, is left out, so its count can be short.", "Energies are from the Fermi level, and states are counted down to −12 eV, or −17 for Rb 4p. A shell may have gaps between its marks, so its centre is a mean and needn't be a level. Weight in a distant band can pull a mark far out, and the centre too.", "Densities of states are of both spins, and are converged to about 5%, except beside narrow peaks and in dips. Those at the Fermi level are averaged over about 0.1 eV, so beside a steep edge they take in its tail.", "The empty d shell of Rb isn't projected on, though those of Ca, Sr and Ba are. So the other atoms' figures take in part of that weight, and can read up to about a fifth higher than they would beside one of those three.", "The rest of the states lies in shells that aren't named, such as most elements' outer s, or in no orbital, as between the atoms. Most metals' empty p shells aren't projected on, so their neighbours' counts and shares take in part of that weight.", "The d shell of Eu is wide enough to take in part of the neighbours' states, so its weight in the filled states and at the Fermi level can be too high.", "These states are calculated without spin–orbit coupling, which would split Eu 4f and Rb 4p.", "The remaining notes are on the crystal's structure and ground state.", "r²SCAN puts Eu's filled 4f levels too high, which narrows the gap of a compound of divalent Eu or closes it, and its volume can be 5% too small.", "Without a U, r²SCAN can turn an insulating oxide or halide with moments into a metal.", "r²SCAN can choose the wrong magnetic order in a metal."], "caution": "The crystal's structure or ground state is in some doubt; see the notes after the results.", "values": {"filled_shells": {"Rb 4p": {"electrons_per_atom": 6.0, "centre_eV": -11.38, "lower_mark_eV": -11.6, "upper_mark_eV": -10.9}, "Eu 5d": {"electrons_per_atom": 0.7, "centre_eV": -7.17, "lower_mark_eV": -8.0, "upper_mark_eV": -5.9}, "Eu 4f": {"electrons_per_atom": 6.8, "centre_eV": -0.43, "lower_mark_eV": -0.7, "upper_mark_eV": -0.1}, "F 2p": {"electrons_per_atom": 5.6, "centre_eV": -6.61, "lower_mark_eV": -7.8, "upper_mark_eV": -5.4}}, "states_at_the_fermi_level_per_eV_per_atom": null, "mean_states_per_eV_per_atom_in_ranges_from_the_fermi_level": {"−1.5 to 0 eV": 1.2, "−0.3 to 0 eV": null, "0 to 0.3 eV": 0.22, "0 to 1.5 eV": 0.046}, "shares_at_the_fermi_level_percent": {"Eu 4f": 97, "F 2p": 2, "the rest": 1}, "states_at_the_fermi_level_per_eV_per_atom_of_its_element": null}, "structure": {"cell": {"a": 4.083, "c": 30.264}, "sites": [["Rb", "2a", 0, 0, 0], ["Eu", "4e", 0, 0, 0.201], ["Eu", "4e", 0, 0, 0.3978], ["F", "4d", 0, 0.5, 0.25], ["F", "8g", 0, 0.5, 0.0641], ["F", "8g", 0, 0.5, 0.1564]], "relaxed_in": "r²SCAN", "starting_structure": "a guess, made by putting other elements into another crystal's structure, and relaxing or resizing it with learned potentials"}, "ground_state": {"method": "r²SCAN", "program": "our DFT code", "energy_above_hull_meV_per_atom": 0, "magnetic_order": "ferromagnetic", "kind_of_order_is_decided_in_this_method": false}, "notes_on_the_results": {"notes": ["No value is given for the states at the Fermi level, since the states vary too steeply with energy there for an average to describe them.", "No mean is given from −0.3 to 0 eV, since so many states lie near the range's far end that the table's steps of 0.05 eV, with a slight error in the Fermi level, could change it by over a tenth.", "Within 1.5 eV of the Fermi level the density of states, per eV and atom and averaged over about 0.1 eV, is highest (4.59) at −0.40 eV. It stays above half of that from −0.53 to −0.28 eV. Unaveraged, it is under 0.002, as in a gap or a very light band, from about −4.76 to −0.76 eV.", "The remaining notes are on the crystal's structure and ground state.", "The magnetic order is undecided, since the lowest states are too close to rank with confidence.", "The ground state's Fermi level lies less than 0.1 eV below a gap of about 1.2 eV, with 1 hole between them for every 15 atoms."]}, "run_times": {"this_property": ["Our DFT code, r²SCAN single point with density of states (15 atoms, 9×9×9 k-mesh, 16×16×16 k-mesh for the density of states, spin-polarised): 5.8 min on 16 vCPUs (Intel Xeon)."]}}